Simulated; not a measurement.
{"material": "I4mm BaSrTi₂O₆(100) [perovskite (110)] on F-43m GaN(110)", "family": "junctions of semiconductors and insulators", "design": {"substrate": "GaN F-43m", "film": "BaSrTi2O6", "fit": 1}, "method": "One abrupt interface between two stoichiometric slabs in vacuum, at 0 K, with the film strained to the substrate. The bulk runs that line the slabs up are on that build too, but HSE06's edges are from an earlier one, and keep the places that they have there against the middle of r²SCAN+rVV10's gap. Indices are on the axes of each space group's standard setting. Each crystal was relaxed beforehand in r²SCAN+rVV10 in VASP. The learned potential PET-MAD ranked its faces and endings, and with D3 chose the arrangement, and but for magnetic metals and some other magnets set the film's thinning and inner displacements and each slab's far face, which DFT at first holds as they are. On earlier builds of our DFT code (PAW, 480 eV, dipole correction), r²SCAN+rVV10 first relaxed up to 6 Å on each side of the interface, and the same atoms of each slab alone, for up to three pairs of endings. The reported pair is the one that then had the highest work of separation less the cost of its two cuts, which is the potential's less what the bare slabs gain in DFT. Our DFT code's own optimiser moved every atom of the film, in the joined cell and alone, and the substrate's outer layers in the joined cell. The bare substrate stayed as it was. Band edges are those of the unstrained bulk crystals in HSE06, plus any spin–orbit shift, lined up by the atoms' potentials in each slab's middle, and followed to the interface along any field there. The spin–orbit shifts of GaN and BaSrTi₂O₆ are from r²SCAN in VASP.", "check_against_measurements": {"summary": "The valence offsets were compared with published measurements on 103 pairs, whatever face was measured, and the conduction offsets on 40, many of them derived from measured gaps. They were 0.91 and 0.93 eV off (root mean square). Half of the valence offsets were within 0.38 eV, but 19 missed by over 1 eV, and the worst by 3.9 eV. Sorted afterwards, those with a face that is said to be made neutral by a partly filled plane, or with a warning of a field, did no better than predicting no change, and those with a gap of over 6 eV were about 1.2 eV off. The work and the dipole are unchecked. About a fifth of the library was added after this comparison: most of its magnets, ordered alloys and semimetals, every crystal of over 24 atoms, and those with Pr, Nd or a noble gas.", "properties": {"valence offset": {"bar": "missed, with a mean error in a change of 0.92 eV, against a bar of 0.35 and 1.76 for predicting no change", "least_change_taken_as_resolved": "0.95 eV"}, "conduction offset": {"bar": "missed, with a mean error in a change of 0.70 eV, against a bar of 0.35 and 1.42 for predicting no change", "least_change_taken_as_resolved": "0.95 eV"}}}, "known_limit": "Our DFT code often warns that a k-mesh, which is shifted off Γ, lacks the crystal's symmetry. For 107 bulk crystals with that warning, the HSE06 gaps were within 0.1 eV of VASP's. Its effect on the slabs is untested.", "warnings": ["BaSrTi₂O₆ is a small ordered cell, which stands for a crystal whose mixed atoms are usually disordered. Its gap and band edges may differ from a random one's by a few tenths of an eV.", "Nothing tests how far the two crystals would react in time, or whether this interface could be grown. Other faces, endings or oxygen contents can give very different values."], "caution": "Some of these results are doubtful; see the notes after them.", "substrate": {"formula": "GaN", "space_group": "F-43m", "lattice_lengths_A": [4.497, 4.497, 4.497], "face": "(110)", "cells_in_the_ending": 1, "outer_planes_before_relaxing": "GaN, GaN at 1.6 Å", "on_the_relaxed_bare_face": "each element's outermost atom lies at a depth of 0.0 Å for N and 0.2 Å for Ga", "hse06_gap_eV": 3.0, "r2scan_rvv10_gap_without_spin_orbit_coupling_eV": 2.16, "spin_orbit_coupling_included": true, "bare_ionisation_energy_eV": 6.65, "bare_electron_affinity_eV": 3.64}, "film": {"formula": "BaSrTi2O6", "space_group": "I4mm", "lattice_lengths_A": [5.577, 5.577, 7.928], "face": "(100)", "cells_in_the_ending": 1, "outer_planes_before_relaxing": "O₂, BaSrTi₂O₂ at 1.4 Å, O₄ at 2.8 Å (the cut goes through a plane of O₄, and leaves it partly filled, with O₂)", "on_the_relaxed_bare_face": "each element's outermost atom lies at a depth of 0.0 Å for O, 0.9 Å for Ba, 1.2 Å for Ti and 1.2 Å for Sr", "note": "The lattice lengths are the unstrained crystal's, and the bare levels the strained film's.", "hse06_gap_eV": 3.31, "r2scan_rvv10_gap_without_spin_orbit_coupling_eV": 2.23, "spin_orbit_coupling_included": true, "bare_ionisation_energy_eV": 7.04, "bare_electron_affinity_eV": 3.74}, "fit": "1 cell of BaSrTi₂O₆(100) on 3 of GaN(110), with [010] along [1-1-2], in 42.9 Å² and 142 atoms; the film is strained by −1.2% and −1.8% in the plane, and started at +1.3% along its normal", "values": {"valence_offset_eV": -1.29, "conduction_offset_eV": -0.99, "work_of_separation_J_per_m2": 1.9, "shortest_distance_across_A": 1.88, "interface_dipole_eV": -0.9, "alignment": "staggered (type II), with the lower conduction edge in BaSrTi₂O₆ and the higher valence edge in GaN"}, "standard_errors": {}, "definitions": {"valence_offset_eV": "The film's valence edge less the substrate's.", "conduction_offset_eV": "The film's conduction edge less the substrate's.", "work_of_separation_J_per_m2": "The energy to part the interface into two relaxed slabs, with the film still strained.", "shortest_distance_across_A": "The shortest distance between an atom of the substrate and one of the film.", "interface_dipole_eV": "How far joining raises the film's levels against the substrate's, from where a common vacuum level puts them."}, "search": ["the learned potential PET-MAD, with D3's dispersion, relaxed 32 placings, and has a work of separation of 1.95 J/m² for this one", "GaN ends, before relaxing and in one cell of its face, in GaN, GaN at 1.6 Å", "BaSrTi₂O₆ ends, before relaxing and in one cell of its face, in O₂, BaSrTi₂O₂ at 1.4 Å, O₄ at 2.8 Å (the cut goes through a plane of O₄, and leaves it partly filled, with O₂)", "BaSrTi₂O₆'s indices are on its ordered cell's axes, and its (100) is the (110) face of its parent perovskite"], "other_endings": [], "bonding": "shortest distance across 1.88 Å (O–Ga, the film's atom first); contacts within 1.17 times their covalent radii and 0.7 Å of both atoms' shortest: O–Ga 7.0 per nm² at 1.88–2.05 Å, Ti–N 4.7 per nm² at 2.11–2.54 Å, Ba–N 2.3 per nm² at 2.59 Å", "structure": {"cell_A": [[3.18, 4.497, 0.0], [-6.359, 4.497, 0.0], [0.0, 0.0, 51.2]], "symbols": "Ga N Ga N Ga N Ga N Ga N Ga N Ga N Ga N Ga N Ga N Ga N Ga N Ga N Ga N Ga N Ga N Ga N Ga N Ga N Ga N Ga N Ga N Ga N Ga N Ga N Ga N Ga N Ga N Ga N Ga N Ga N Ga N Ga N Ga N Ga N Ga N O O Ba Sr Ti Ti O O O O O O Ba Sr Ti Ti O O O O O O Ba Sr Ti Ti O O O O O O Ba Sr Ti Ti O O O O O O Ba Sr Ti Ti O O O O O O Ba Sr Ti Ti O O O O O O Ba Sr Ti Ti O O O O", "substrate_atoms": 72, "positions_from_the_learned_potential_A": [[-1.59, 6.96, 6.87], [-3.18, 3.36, 6.65], [-3.18, 4.51, 8.2], [-1.59, 5.61, 8.24], [-1.59, 6.75, 9.85], [-3.18, 7.88, 9.83], [-3.18, 4.5, 11.42], [-1.59, 5.62, 11.42], [-1.59, 6.74, 13.01], [-3.18, 7.87, 13.01], [-0.0, 4.5, 14.6], [-1.59, 5.62, 14.6], [-1.59, 6.74, 16.19], [-3.18, 3.37, 16.19], [-3.18, 4.5, 17.78], [-1.59, 5.62, 17.78], [-1.59, 6.74, 19.38], [-3.18, 7.86, 19.36], [-3.19, 4.49, 20.93], [-1.6, 5.62, 20.99], [-1.59, 6.75, 22.61], [-3.19, 7.82, 22.52], [-3.23, 4.58, 23.93], [-1.63, 5.63, 24.33], [1.59, 2.47, 6.87], [-3.18, 7.86, 6.65], [0.0, 0.02, 8.2], [-4.77, 5.61, 8.24], [1.59, 2.26, 9.85], [0.0, 3.38, 9.83], [0.0, 0.0, 11.42], [-4.77, 5.62, 11.42], [1.59, 2.25, 13.01], [0.0, 3.37, 13.01], [-3.18, 4.5, 14.6], [-4.77, 5.62, 14.6], [1.59, 2.25, 16.19], [-3.18, 7.87, 16.19], [0.0, 0.0, 17.78], [-4.77, 5.62, 17.78], [1.59, 2.25, 19.35], [-0.0, 3.38, 19.36], [-3.17, 8.99, 20.94], [-4.78, 5.62, 20.9], [1.55, 2.26, 22.5], [-0.02, 3.41, 22.51], [-0.0, 0.03, 24.01], [-4.8, 5.57, 23.92], [-1.59, 2.47, 6.87], [0.0, 3.36, 6.65], [0.0, 4.51, 8.2], [1.59, 5.61, 8.24], [-1.59, 2.26, 9.85], [-3.18, 3.38, 9.83], [-0.0, 4.5, 11.42], [-1.59, 1.12, 11.42], [-1.59, 2.25, 13.01], [-3.18, 3.37, 13.01], [-3.18, 8.99, 14.6], [1.59, 5.62, 14.6], [-1.59, 2.25, 16.19], [-0.0, 3.37, 16.19], [-0.0, 4.5, 17.78], [-1.59, 1.12, 17.78], [-1.58, 2.24, 19.38], [-3.18, 3.36, 19.35], [-0.0, 4.52, 20.93], [-1.58, 1.12, 20.98], [-1.56, 2.23, 22.63], [-3.16, 3.32, 22.49], [0.04, 4.6, 24.02], [-1.55, 1.13, 24.22], [-2.36, 5.5, 44.54], [-0.79, 1.45, 44.55], [-4.76, 5.75, 43.65], [-1.57, 3.48, 43.34], [1.74, 4.83, 43.37], [-1.71, 6.64, 43.37], [-3.16, 7.99, 43.54], [0.02, 5.77, 43.36], [-0.76, 1.12, 41.88], [0.73, 3.38, 42.15], [-2.37, 5.87, 41.87], [-3.9, 3.63, 42.13], [0.02, 5.74, 40.58], [-3.15, 7.98, 40.57], [-3.21, 4.56, 40.64], [0.07, 2.38, 40.62], [-1.57, 3.51, 40.64], [-4.74, 5.78, 40.59], [-2.35, 5.77, 39.18], [-3.95, 3.52, 39.21], [-0.77, 1.27, 39.21], [0.82, 3.52, 39.18], [-4.75, 5.73, 37.8], [-1.57, 3.46, 37.8], [1.6, 4.56, 37.81], [-1.58, 6.81, 37.81], [-3.16, 8.02, 37.78], [0.04, 5.8, 37.78], [-0.76, 1.27, 36.36], [0.81, 3.52, 36.39], [-2.36, 5.77, 36.38], [-3.95, 3.52, 36.36], [0.02, 5.73, 34.97], [-3.16, 7.96, 34.98], [-3.17, 4.56, 34.98], [0.01, 2.31, 34.98], [-1.57, 3.53, 34.96], [-4.73, 5.8, 34.96], [-2.35, 5.77, 33.53], [-3.95, 3.52, 33.56], [-0.77, 1.27, 33.56], [0.82, 3.52, 33.53], [-4.75, 5.73, 32.15], [-1.57, 3.46, 32.15], [1.6, 4.56, 32.16], [-1.58, 6.81, 32.16], [-3.16, 8.02, 32.13], [0.04, 5.8, 32.14], [-0.77, 1.26, 30.68], [0.78, 3.52, 30.77], [-2.32, 5.83, 30.7], [-3.87, 3.56, 30.76], [-0.01, 5.74, 29.33], [-3.12, 7.93, 29.38], [-3.24, 4.56, 29.3], [0.01, 2.31, 29.36], [-1.54, 3.53, 29.24], [-4.71, 5.81, 29.39], [-2.41, 5.8, 27.62], [-4.08, 3.54, 28.04], [-0.67, 1.31, 27.83], [1.07, 3.54, 28.0], [-4.77, 5.78, 26.52], [-1.63, 3.39, 26.71], [1.51, 4.51, 26.51], [-1.45, 6.72, 26.18], [-3.2, 8.14, 25.86], [0.06, 5.78, 26.67], [0.39, 3.47, 25.48], [-3.63, 3.55, 25.43]], "relaxed_positions_A": [[-1.59, 6.96, 6.87], [-3.18, 3.36, 6.65], [-3.18, 4.51, 8.2], [-1.59, 5.61, 8.24], [-1.59, 6.75, 9.85], [-3.18, 7.88, 9.83], [-3.18, 4.5, 11.42], [-1.59, 5.62, 11.42], [-1.59, 6.74, 13.01], [-3.18, 7.87, 13.01], [0.0, 4.5, 14.6], [-1.59, 5.62, 14.6], [-1.59, 6.74, 16.19], [-3.18, 3.37, 16.19], [-3.18, 4.5, 17.78], [-1.59, 5.62, 17.78], [-1.59, 6.74, 19.38], [-3.18, 7.86, 19.36], [-3.19, 4.49, 20.93], [-1.6, 5.62, 21.0], [-1.59, 6.75, 22.61], [-3.19, 7.82, 22.53], [-3.24, 4.59, 23.93], [-1.63, 5.64, 24.36], [1.59, 2.47, 6.87], [-3.18, 7.86, 6.65], [0.0, 0.02, 8.2], [-4.77, 5.61, 8.24], [1.59, 2.26, 9.85], [0.0, 3.38, 9.83], [0.0, 0.0, 11.42], [-4.77, 5.62, 11.42], [1.59, 2.25, 13.01], [0.0, 3.37, 13.01], [-3.18, 4.5, 14.6], [-4.77, 5.62, 14.6], [1.59, 2.25, 16.19], [-3.18, 7.87, 16.19], [0.0, 0.0, 17.78], [-4.77, 5.62, 17.78], [1.59, 2.25, 19.35], [-0.0, 3.38, 19.36], [-3.17, 8.99, 20.95], [-4.77, 5.62, 20.91], [1.55, 2.27, 22.51], [-0.02, 3.42, 22.52], [0.0, 0.04, 24.02], [-4.8, 5.58, 23.94], [-1.59, 2.47, 6.87], [0.0, 3.36, 6.65], [0.0, 4.51, 8.2], [1.59, 5.61, 8.24], [-1.59, 2.26, 9.85], [-3.18, 3.38, 9.83], [0.0, 4.5, 11.42], [-1.59, 1.12, 11.42], [-1.59, 2.25, 13.01], [-3.18, 3.37, 13.01], [-3.18, 8.99, 14.6], [1.59, 5.62, 14.6], [-1.59, 2.25, 16.19], [0.0, 3.37, 16.19], [0.0, 4.5, 17.78], [-1.59, 1.12, 17.78], [-1.58, 2.24, 19.38], [-3.18, 3.36, 19.36], [0.0, 4.52, 20.94], [-1.57, 1.13, 20.99], [-1.55, 2.24, 22.63], [-3.16, 3.32, 22.51], [0.05, 4.61, 24.03], [-1.54, 1.14, 24.24], [-2.32, 5.6, 44.51], [-0.74, 1.56, 44.51], [-4.71, 5.82, 43.61], [-1.53, 3.58, 43.34], [1.79, 4.91, 43.35], [-1.67, 6.73, 43.35], [-3.13, 8.07, 43.52], [0.06, 5.82, 43.34], [-0.74, 1.18, 41.83], [0.76, 3.44, 42.15], [-2.33, 5.97, 41.84], [-3.83, 3.71, 42.15], [0.06, 5.82, 40.57], [-3.12, 8.06, 40.56], [-3.19, 4.63, 40.62], [0.12, 2.5, 40.62], [-1.54, 3.57, 40.64], [-4.71, 5.83, 40.58], [-2.32, 5.77, 39.12], [-3.96, 3.55, 39.27], [-0.74, 1.37, 39.11], [0.88, 3.6, 39.26], [-4.71, 5.81, 37.78], [-1.54, 3.56, 37.79], [1.67, 4.73, 37.78], [-1.57, 6.88, 37.77], [-3.13, 8.07, 37.79], [0.06, 5.83, 37.77], [-0.75, 1.28, 36.33], [0.8, 3.55, 36.41], [-2.31, 5.87, 36.34], [-3.88, 3.61, 36.41], [0.05, 5.81, 34.97], [-3.12, 8.05, 34.97], [-3.15, 4.65, 34.96], [0.06, 2.44, 34.98], [-1.53, 3.58, 34.96], [-4.71, 5.84, 34.97], [-2.33, 5.82, 33.53], [-3.94, 3.58, 33.61], [-0.73, 1.36, 33.52], [0.89, 3.59, 33.59], [-4.71, 5.8, 32.17], [-1.56, 3.55, 32.16], [1.62, 4.66, 32.18], [-1.55, 6.9, 32.13], [-3.12, 8.08, 32.12], [0.07, 5.84, 32.17], [-0.76, 1.31, 30.69], [0.78, 3.57, 30.8], [-2.28, 5.89, 30.71], [-3.83, 3.61, 30.8], [0.01, 5.8, 29.33], [-3.12, 8.01, 29.39], [-3.2, 4.64, 29.28], [0.03, 2.38, 29.38], [-1.52, 3.58, 29.25], [-4.69, 5.85, 29.41], [-2.41, 5.83, 27.67], [-4.06, 3.59, 28.08], [-0.66, 1.34, 27.85], [1.07, 3.57, 28.02], [-4.76, 5.8, 26.53], [-1.64, 3.41, 26.73], [1.51, 4.55, 26.52], [-1.46, 6.74, 26.16], [-3.19, 8.14, 25.87], [0.05, 5.8, 26.68], [0.39, 3.49, 25.5], [-3.63, 3.56, 25.45]], "largest_force_eV_per_A": 0.038}, "notes_on_the_results": {"warnings": ["BaSrTi₂O₆'s bare levels, and so the dipole, are those of its partly filled plane, and may be far from a real surface's. So may the line-up, where the crystals hardly bond.", "The film is thin, and has vacuum above it, so one under an electrode could keep more polarisation. Where the cell is wide enough, it may have lost its field by splitting into columns that are polarised in opposite directions, in a pattern that depends on the cell and can differ between the joined cell and the film alone. The comparison with measurements had nearly rigid films, and doesn't test a freed one."]}, "run_times": ["structure search with the learned potential PET-MAD and D3 (142 atoms): 395 s on 16 vCPUs (AMD EPYC).", "r²SCAN+rVV10 potentials and edges of a bulk crystal in our DFT code, 2 runs (2 to 10 atoms): 6 to 10 s each on 16 vCPUs (AMD EPYC).", "HSE06 band edges of a bulk crystal in our DFT code, 2 runs (2 to 10 atoms): 4 to 11 s each on 16 vCPUs (AMD EPYC).", "r²SCAN+rVV10 relaxation of a slab in our DFT code, 3 runs (70 to 142 atoms): 52 to 969 s each on 16 vCPUs (AMD EPYC, Intel Xeon).", "r²SCAN+rVV10 single point of a slab in our DFT code, 3 runs (70 to 142 atoms): 47 to 207 s each on 16 vCPUs (AMD EPYC).", "r²SCAN+rVV10 single point of a slab in our DFT code, 2 runs (142 atoms): 150 to 184 s each on 16 vCPUs (AMD EPYC).", "r²SCAN+rVV10 single point of a slab in our DFT code, 3 runs (70 to 72 atoms): 57 to 270 s each on 8 vCPUs (AMD EPYC, Intel Xeon).", "potentials and band edges of a bulk crystal in our DFT code, in r²SCAN+rVV10, 2 runs (2 to 10 atoms): 5 to 9 s each on 16 vCPUs (AMD EPYC).", "r²SCAN+rVV10 relaxation of a slab in our DFT code, by its own optimiser, 2 runs (70 to 142 atoms): 72 to 103 s each on 32 vCPUs (AMD EPYC).", "HSE06 band edges of GaN, at listed points and over the zone, in our DFT code (2 atoms): 10 s on 16 vCPUs (Intel Xeon).", "HSE06 band edges of BaSrTi₂O₆, at listed points and over the zone, in our DFT code (10 atoms): 16 s on 16 vCPUs (AMD EPYC)."]}